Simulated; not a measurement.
{"film": "amorphous In–Zn oxide (In:Zn = 1:2)", "defect": "an added H₂ molecule", "series": "H₂ molecules in amorphous In–Zn oxide (In:Zn = 1:2), from site to site", "method": "Plane-wave PAW DFT in our DFT code, at the one k-point (¼, ¼, ¼) and at the film's own fixed lattice. r²SCAN found the structures, with the middle of a smooth cutoff at 330 eV in the searches and then at 540 eV. HSE06, DD-PBE0 and HISS are single points at those structures, at 510 eV. DD-PBE0 has 1/ε∞ = 0.249 of exact exchange, by the film's calculated ε∞, and HISS is a double range-separated hybrid. An even number of electrons was relaxed without spin, and then tested for a lower magnetic state in r²SCAN, but in the hybrids only at saddles with a narrow gap. \"HSE06, relaxed\" is no single point, but has each structure converged again in HSE06. At each charge DFT relaxed starting structures about the site, and for a full shell that stayed there a learned potential proposed more. The lowest form at the site was taken, which needn't be the lowest in the cell. Where hops were searched, it then settled, step by step, into any lower minimum that it reaches with its electrons kept, either over less than 0.2 eV or, if that minimum is no hop away, by a way no higher than its lowest hop. Values are for the settled form unless they say otherwise. Only intact H₂ was searched, and a split pair may lie lower. Its turning is treated as a harmonic vibration, which is crude in a wide void. A hop moves an O or H by over 1.5 Å to another site, or changes what an H is bonded to. It keeps any trapped electrons at every minimum and saddle on its way, and in r²SCAN has a barrier back of at least 0.15 eV. Its barrier is r²SCAN's highest saddle over the start, with no zero-point energy or correction for images. Where it has several, those within 0.1 eV of that one were tested too, and some lower ones, as where its prefactor is large. Its rate adds the waiting time over any of them that lengthens the wait by a quarter or more in some method. An untested one may still be the slowest. A rate is along that one way, and counts no time in any minimum but the start. A hop's end may fall further. A single hop may be undone, so these aren't the activation energies of diffusion. Climbing-image nudged elastic bands (NEBs) ran towards the likeliest neighbouring minima. A saddle was sought at each hump, and any that converged was relaxed down both sides, until saddles, or NEBs with no hump, joined the two ends, or a few rounds had run. The lowest hops found are given, with each sort of end in turn. Rates are from harmonic transition-state theory with quantum modes and no thermal expansion, times Skodje and Truhlar's tunnelling factor for a parabolic barrier. A prefactor is one saddle's rate divided by exp(−barrier/kT), so it includes the zero-point energy, which the barrier leaves out. Every method's rate has r²SCAN's prefactor, in which any other mode within 15 cm⁻¹ of zero counts as 15. The modes are the whole cell's, at the lower cutoff. Structures and charges are r²SCAN's. In, Ga and Zn count as bonded to O within 2.65, 2.35 and 2.5 Å, and to H within 2.45, 2.2 and 2.25. A bond to O is broken or made if it passes that by 0.15 Å on both sides. Coordinates are in Å from the O, the vacant site, the H or the middle of two H.", "film's_making": "The film is modelled by 7 cubic, periodic and stoichiometric cells of 156 atoms, with no surface and no hydrogen of their own. A learned potential cooled each from a melt, at 10 K/ps from 1,900 to 700 K, at no pressure. 1 more of this film's cells was dropped for beginning to crystallise. r²SCAN relaxed the cells to zero pressure, though a cube keeps a shear stress of about 1 GPa, and aged them: it put a vacancy (neutral, and +2) or a proton at each O, or a hydride beside each metal atom, relaxed, undid that and relaxed again, and kept any form that was over 0.04 eV lower with no O–O or metal–metal bond. A wider search can still find lower ones. A sputtered or ALD film isn't made so, and its structure may differ.", "known_errors": "At 34 sites r²SCAN's search was repeated with twice the effort and another seed. Of their 50 lowest barriers, 37 stayed within 0.05 eV. The rest moved by a median of 24%, and three several-fold, mostly as the defect began in another form. At the full cutoff and with opposite finite differences, 12 hops' r²SCAN prefactors moved by 0.08 of a decade (root mean square; 20%), but the harmonic approximation itself wasn't tested. Converged again in cells eight times as large, in r²SCAN at the lower cutoff, 61 barriers moved by 0.10 eV (root mean square; 12% of their mean), and most where the defect rearranges the film widely. Nine more had saddles whose filled level lay over r²SCAN's conduction edge or within 0.3 eV of it, and at least four of those ionised. Even with their electrons kept at the defect, the nine fell by 25% on average (17% in HSE06 at those structures), and two by over 75%. At the same structures, 31 r²SCAN barriers differed in VASP by 0.05 eV (root mean square; 6%). Against the RPA at the same structures, 36 barriers of defects with H were on average 12% lower in r²SCAN, and 7 to 8% in HSE06 and DD-PBE0, while HISS's scattered by 12%. For 24 of bare vacancies, the root mean square difference was 5% in HSE06 and DD-PBE0, 10% in r²SCAN and 14% in HISS.", "lab_check": "We found no measured barrier or rate that is known to be this defect's, so these values are unchecked. Models of films' anneals and transistors' drift that were built on like calculations have missed their tests against measurements.", "cell": {"atoms": "In24 Zn48 O84", "side_Å": 12.44, "film's_density_g/cm³": 6.17}, "site": "cell 3, site 130, an O that was chosen beside its cell's widest void", "charges": [{"charge": "0", "start": {"hydrogen_is": "one H on metal and a hydroxyl", "hydrogen": [{"nearest_O_Å": 0.993, "next_O_Å": 2.55, "between_those_O_Å": 2.83, "nearest_O's_metals": "Zn at 1.96 Å (4 O), Zn at 2.00 Å (5 O), In at 2.20 Å (6 O)", "other_H_Å": 1.541, "Bader_charge_e": 0.57}, {"nearest_O_Å": 2.522, "its_metals": "Zn at 1.61 Å (3 O)", "other_H_Å": 1.541, "Bader_charge_e": -0.44}]}, "search": "66 relaxations at neighbouring places, 49 NEBs and 66 saddles", "ionising": "It can give electrons to the conduction band, as it becomes two hydroxyls. In r²SCAN the lowest such way found has its top 1.51 eV over the start. That is only an upper bound, and has no rate, since the band lies well over its true edge at this k-point.", "hops": [{"hop": "from one H on metal and a hydroxyl to H₂", "saddles_on_the_way": 1, "H_moves_Å": [1.47, 0.75], "film's_change": {"furthest_move": "Zn by 0.37 Å"}, "saddle": {"its_unstable_mode_moves_most": "H", "hydrogen": [{"nearest_O_Å": 1.428, "next_O_Å": 2.57, "between_those_O_Å": 2.82, "nearest_O's_metals": "Zn at 1.91 Å (4 O), Zn at 1.94 Å (5 O), In at 2.12 Å (6 O)", "its_metals": "Zn at 1.94 Å (3 O)", "other_H_Å": 0.894, "Bader_charge_e": 0.31}, {"nearest_O_Å": 2.321, "its_metals": "Zn at 1.79 Å (3 O)", "other_H_Å": 0.894, "Bader_charge_e": -0.31}], "atoms_within_3.5_Å_of_the_moving_H_xyz": "H 0.00 0.00 0.00; H 0.40 0.38 -0.70; O -0.69 -0.66 1.06; Zn -1.10 0.04 -1.60; Zn 2.23 -1.18 0.18; O -2.28 1.11 -0.45; O 0.84 -2.43 -0.68; Zn 0.33 -0.45 2.67; O 2.11 -0.01 1.78; Zn -2.36 0.24 1.44; In -1.15 -2.58 0.30; O -1.59 -1.87 -1.70; O 0.26 2.77 1.18; O 3.30 -0.13 -1.10", "imaginary_wavenumber_cm⁻¹": 564}, "end": {"hydrogen_is": "H₂", "hydrogen": [{"nearest_O_Å": 2.276, "its_metals": "Zn at 2.10 Å (4 O)", "other_H_Å": 0.76, "Bader_charge_e": -0.01}, {"nearest_O_Å": 2.263, "its_metals": "Zn at 2.21 Å (4 O)", "other_H_Å": 0.76, "Bader_charge_e": 0.0}]}, "end_over_the_start_eV": {"r²SCAN": 0.22, "HSE06": 0.28, "DD-PBE0": 0.28, "HISS": 0.31, "HSE06, relaxed": 0.29}, "barrier_eV": {"r²SCAN": 0.4, "HSE06": 0.47, "DD-PBE0": 0.47, "HISS": 0.52, "HSE06, relaxed": 0.48}, "barrier's_range_across_methods": {"eV": 0.11, "percent_of_their_mean": 24}, "repeats": [{"method": "Exact exchange with RPA correlation in our DFT code, on r²SCAN's orbitals, with a screening cutoff of 200 eV and at the same k-point and structures. The program warns of so coarse a mesh, but in one InGaZnO₄ cell a 2×2×2 one moved a level and two barriers by under 0.01 eV (about 1% of a barrier).", "barrier_eV": 0.39}], "zero-point_change_eV": -0.09, "rates": {"100 °C": {"prefactor_THz": 74.0, "log10_of_the_rate_per_second": {"r²SCAN": 8.4, "HSE06": 7.5, "DD-PBE0": 7.5, "HISS": 6.9, "HSE06, relaxed": 7.4}, "range_in_decades": 1.5, "H's_rate_over_D's": 2.6}, "250 °C": {"prefactor_THz": 36.0, "log10_of_the_rate_per_second": {"r²SCAN": 9.7, "HSE06": 9.0, "DD-PBE0": 9.0, "HISS": 8.6, "HSE06, relaxed": 8.9}, "range_in_decades": 1.1, "H's_rate_over_D's": 2.0}, "400 °C": {"prefactor_THz": 25.0, "log10_of_the_rate_per_second": {"r²SCAN": 10.4, "HSE06": 9.9, "DD-PBE0": 9.8, "HISS": 9.5, "HSE06, relaxed": 9.8}, "range_in_decades": 0.8, "H's_rate_over_D's": 1.8}}}, {"hop": "the proton moves to another O", "saddles_on_the_way": 1, "places_move,_whichever_atoms_take_them,_by_Å": {"the hydroxyl's O": 2.88, "the proton": 1.68, "the hydride": 0.24}, "film's_change": {"furthest_move": "Zn by 0.64 Å", "move_over_0.5_Å": "2 Zn and 1 O", "bonds_broken": "3 Zn–O"}, "saddle": {"its_unstable_mode_moves_most": "H", "hydrogen": [{"nearest_O_Å": 1.171, "next_O_Å": 1.28, "between_those_O_Å": 2.44, "nearest_O's_metals": "Zn at 1.94 Å (4 O), Zn at 1.98 Å (4 O), In at 2.18 Å (6 O)", "other_H_Å": 2.539, "Bader_charge_e": 0.61}, {"nearest_O_Å": 2.671, "its_metals": "Zn at 1.62 Å (3 O), Zn at 1.75 Å (3 O)", "other_H_Å": 2.539, "Bader_charge_e": -0.43}], "atoms_within_3.5_Å_of_the_moving_H_xyz": "H 0.00 0.00 0.00; O 0.28 -0.83 0.78; O -0.53 0.78 -0.87; Zn -1.41 -0.25 1.53; Zn 0.77 -0.28 -2.00; H 2.19 0.06 -1.29; O -0.71 1.76 1.74; In -0.21 2.79 -0.15; Zn 1.67 -0.66 2.18; In 0.25 -2.84 -0.05; O -0.02 -2.13 -2.06; In -2.74 0.97 -1.02; O 1.76 2.51 0.86; O -3.14 0.58 1.08; Zn 3.25 -1.06 -0.47; O -3.05 -1.07 -1.32", "imaginary_wavenumber_cm⁻¹": 802}, "end": {"hydrogen_is": "one H on metal and a hydroxyl", "hydrogen": [{"nearest_O_Å": 1.006, "next_O_Å": 1.62, "between_those_O_Å": 2.61, "nearest_O's_metals": "Zn at 2.10 Å (3 O), In at 2.19 Å (6 O), In at 2.25 Å (6 O)", "other_H_Å": 2.609, "Bader_charge_e": 0.61}, {"nearest_O_Å": 2.66, "its_metals": "Zn at 1.61 Å (3 O), Zn at 1.76 Å (3 O)", "other_H_Å": 2.609, "Bader_charge_e": -0.43}]}, "end_over_the_start_eV": {"r²SCAN": 0.33, "HSE06": 0.34, "DD-PBE0": 0.34, "HISS": 0.33, "HSE06, relaxed": 0.33}, "barrier_eV": {"r²SCAN": 0.51, "HSE06": 0.53, "DD-PBE0": 0.53, "HISS": 0.55, "HSE06, relaxed": 0.53}, "barrier's_range_across_methods": {"eV": 0.04, "percent_of_their_mean": 8}, "zero-point_change_eV": -0.1, "rates": {"100 °C": {"prefactor_THz": 1700.0, "log10_of_the_rate_per_second": {"r²SCAN": 8.4, "HSE06": 8.1, "DD-PBE0": 8.1, "HISS": 7.8, "HSE06, relaxed": 8.1}, "range_in_decades": 0.6, "H's_rate_over_D's": 3.4}, "250 °C": {"prefactor_THz": 700.0, "log10_of_the_rate_per_second": {"r²SCAN": 10.0, "HSE06": 9.8, "DD-PBE0": 9.7, "HISS": 9.5, "HSE06, relaxed": 9.8}, "range_in_decades": 0.4, "H's_rate_over_D's": 2.4}, "400 °C": {"prefactor_THz": 440.0, "log10_of_the_rate_per_second": {"r²SCAN": 10.9, "HSE06": 10.7, "DD-PBE0": 10.7, "HISS": 10.5, "HSE06, relaxed": 10.7}, "range_in_decades": 0.3, "H's_rate_over_D's": 2.1}}}, {"hop": "the proton moves to another O", "saddles_on_the_way": 1, "places_move,_whichever_atoms_take_them,_by_Å": {"the hydroxyl's O": 2.56, "the proton": 1.34, "the hydride": 0.32}, "film's_change": {"furthest_move": "O by 0.73 Å", "move_over_0.5_Å": "1 O and 1 Zn", "bonds_broken": "1 In–O and 1 Zn–O", "bonds_made": "1 Zn–O"}, "saddle": {"its_unstable_mode_moves_most": "H", "hydrogen": [{"nearest_O_Å": 1.223, "next_O_Å": 1.24, "between_those_O_Å": 2.37, "nearest_O's_metals": "Zn at 1.94 Å (4 O), Zn at 1.98 Å (4 O), In at 2.15 Å (6 O)", "other_H_Å": 2.205, "Bader_charge_e": 0.6}, {"nearest_O_Å": 2.686, "its_metals": "Zn at 1.58 Å (3 O)", "other_H_Å": 2.205, "Bader_charge_e": -0.41}], "atoms_within_3.5_Å_of_the_moving_H_xyz": "H 0.00 0.00 0.00; O -1.06 -0.58 0.17; O 1.14 0.27 0.41; Zn -0.15 -0.42 1.92; H 0.29 0.32 -2.16; Zn 1.72 -1.09 -0.95; Zn -2.75 0.33 0.41; Zn -1.24 0.15 -2.51; O 0.37 -2.43 -1.62; In 1.79 2.33 0.45; O -0.27 3.01 0.22; In -1.61 -2.48 -0.70; O -2.66 1.17 -1.46; O 0.63 -2.03 2.57; O -1.02 0.68 3.23", "imaginary_wavenumber_cm⁻¹": 1148}, "end": {"hydrogen_is": "one H on metal and a hydroxyl", "hydrogen": [{"nearest_O_Å": 0.988, "next_O_Å": 2.18, "between_those_O_Å": 2.7, "nearest_O's_metals": "Zn at 2.10 Å (4 O), Zn at 2.12 Å (4 O), In at 2.21 Å (6 O)", "other_H_Å": 1.699, "Bader_charge_e": 0.59}, {"nearest_O_Å": 2.535, "its_metals": "Zn at 1.59 Å (3 O)", "other_H_Å": 1.699, "Bader_charge_e": -0.43}]}, "end_over_the_start_eV": {"r²SCAN": 0.61, "HSE06": 0.6, "DD-PBE0": 0.6, "HISS": 0.6, "HSE06, relaxed": 0.61}, "barrier_eV": {"r²SCAN": 1.0, "HSE06": 1.03, "DD-PBE0": 1.04, "HISS": 1.11, "HSE06, relaxed": 1.04}, "barrier's_range_across_methods": {"eV": 0.12, "percent_of_their_mean": 11}, "zero-point_change_eV": -0.14, "rates": {"100 °C": {"prefactor_THz": 4100.0, "log10_of_the_rate_per_second": {"r²SCAN": 2.2, "HSE06": 1.7, "DD-PBE0": 1.6, "HISS": 0.6, "HSE06, relaxed": 1.6}, "range_in_decades": 1.6, "H's_rate_over_D's": 5.6}, "250 °C": {"prefactor_THz": 1000.0, "log10_of_the_rate_per_second": {"r²SCAN": 5.4, "HSE06": 5.1, "DD-PBE0": 5.0, "HISS": 4.3, "HSE06, relaxed": 5.0}, "range_in_decades": 1.1, "H's_rate_over_D's": 3.1}, "400 °C": {"prefactor_THz": 520.0, "log10_of_the_rate_per_second": {"r²SCAN": 7.3, "HSE06": 7.0, "DD-PBE0": 7.0, "HISS": 6.4, "HSE06, relaxed": 7.0}, "range_in_decades": 0.9, "H's_rate_over_D's": 2.4}}}]}], "note_on_the_runs": "A run of rough relaxations has up to four, with the time of all and the steps of the longest.", "run_times": ["rough r²SCAN relaxations of a search, in our DFT code, 18 runs (158 atoms): 62 to 445 s each on 8 vCPUs (AMD EPYC).", "rough r²SCAN bands, with their saddles and descents, in our DFT code, 49 runs (158 atoms): 119 to 1,744 s each on 8 vCPUs (AMD EPYC, Intel Xeon).", "r²SCAN saddle search and single point, in our DFT code, 4 runs (158 atoms): 181 to 764 s each on 8 vCPUs (AMD EPYC, Intel Xeon).", "single points in HSE06, DD-PBE0, HISS, with the search for lower states, in our DFT code, 4 runs (158 atoms): 37 to 40 s each on one H100.", "HSE06 saddle search and single point, in our DFT code, 3 runs (158 atoms): 25 to 29 s each on one H100.", "r²SCAN relaxation and single point, in our DFT code, 3 runs (158 atoms): 163 to 317 s each on 8 vCPUs (AMD EPYC, Intel Xeon).", "HSE06 relaxation and single point, in our DFT code, 3 runs (158 atoms): 20 to 23 s each on one H100.", "the whole cell's rough r²SCAN force constants, by finite differences, in our DFT code (158 atoms): 193 s on one H100.", "the whole cell's rough r²SCAN force constants, by finite differences, in our DFT code, 3 runs (158 atoms): 15,617 to 26,089 s each on 4 vCPUs (Intel Xeon).", "single points in HSE06, DD-PBE0, HISS, with the search for lower states, in our DFT code, 2 runs (158 atoms): 824 to 1,334 s each on 16 vCPUs (Intel Xeon).", "single point with r²SCAN, then the RPA, in our DFT code, 2 runs (158 atoms): 84 to 87 s each on one H100."]}